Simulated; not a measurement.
{"subject": "Segregation of Ti to the Σ5 (210)[001] symmetric tilt boundary of W (bcc)", "series": ["Guests at the Σ5 (210)[001] symmetric tilt boundary of W (bcc), in which the guest changes", "Ti at the grain boundaries of W (bcc), in which the boundary changes", "Ti at the Σ5 (210)[001] symmetric tilt boundary of bcc metals, in which the host changes"], "method": "Plane-wave PAW r²SCAN, at a cutoff of 360 eV, with no spin–orbit coupling, zero-point energy or entropy. The periodic cell has 146 sites and one guest for every 0.90 nm² of the boundary, 7.1 Å from its images. Its size is fixed, and its second boundary, whose atoms are held, is 13.2 Å away. The learned potential PET-MAD proposed forms at the boundary from 38 starts. r²SCAN relaxed 7 of those forms, mostly the likeliest to be lowest. The perfect crystal, in a cell of 128 sites, was searched likewise. The starts had the guest both on sites and in holes, and an atom that it replaces goes to the perfect crystal. A guest beside a vacancy wasn't tried, and a large one may lie lower there. Relaxations ran to 0.015 eV/Å, looser than the program's default, on 4 k-points with a Gaussian smearing of 0.25 eV. Each energy is a single point on 24 k-points, at a smearing of 0.15 eV, with a search for lower electronic states, extrapolated to no smearing. In those the program solves a few k-points and interpolates to the rest, which isn't its default, and the search's trials take a coarser mesh. The other cells' meshes are about as dense. The other methods are such single points on r²SCAN's lowest structures, scaled to their own volume of W: PBEsol (330 eV, lengths × 0.9952) and RPBE (330 eV, lengths × 1.0091). Neighbours are an element's atoms up to 1.25 times as far as its nearest. A segregation energy is a form's energy less that of the guest's lowest form in the perfect crystal, so a negative one means that the boundary binds it. Whether the guest would dissolve or precipitate isn't tested.", "known_errors": "In our tests on 14 cases in metals, twice the area moved the lowest segregation energy by 0.04 eV on average (6% of the mean size, and at most 0.20 eV), and the change in the work of separation by 0.05 eV on average (5% of the mean size, and at most 0.39 eV). Harder searches on other potentials found a form over 0.05 eV lower, in the bulk or at the boundary, in none of 40 random cases, and on the faces in 1 of 40.", "lab_check": "This sort missed its lab check, of segregation energies in metals. Differences between guests' enthalpies in one metal were off by 0.43 eV, or 139% of their measured size. The median of three of our higher-energy boundaries stood for a polycrystal. Ours is the lowest site's energy at 0 K, while a measurement is made hot, and averages over many sites.", "clean_boundary": {"method": "r²SCAN", "crystal": "bcc", "sigma": 5, "disorientation_deg": 36.87, "energy_J_m2": 2.856, "excess_volume_A": 0.3, "work_of_separation_J_m2": 5.21, "roomiest_hole_radius_A": 2.09, "roomiest_hole_radius_in_the_bulk_A": 1.77, "repeat_in_coincidence_cells": 4, "found_by": "A search of 7,752 trials on interatomic potentials, ranked by the learned PET-MAD, varied the grains' slide, the boundary's number of atoms and its repeat, at the crystal's composition. r²SCAN relaxed the lowest candidates, and this is the lowest of those that ended soundly, or the simplest that ties with it. Another form lies within 3% of its energy."}, "in_the_perfect_crystal": [{"form": "in place of W", "r²SCAN": {"site_without_the_guest": {"neighbours": "14 W at a mean 2.92 Å", "Voronoi_volume_A3": 15.9}, "guest_to_neighbours_A": {"W": [2.75, 2.75, 2.75, 2.75, 2.75, 2.75, 2.75, 2.75, 3.16, 3.16, 3.16, 3.16, 3.16, 3.16]}, "guest_Voronoi_volume_A3": 16.0, "largest_move_of_the_host_A": 0.01, "guest_Bader_charge_e": 1.28}}], "at_the_boundary": [{"form": "in place of W, 1.6 Å from the plane", "such_places_per_nm2": 2.23, "r²SCAN": {"site_without_the_guest": {"neighbours": "12 W at a mean 2.98 Å", "Voronoi_volume_A3": 18.0}, "guest_to_neighbours_A": {"W": [2.76, 2.76, 2.77, 2.82, 2.84, 2.89, 2.92, 3.18, 3.19, 3.3, 3.32, 3.34, 3.35, 3.36]}, "guest_Voronoi_volume_A3": 18.4, "largest_move_of_the_host_A": 0.09, "guest_Bader_charge_e": 1.31, "segregation_energy_eV": -0.09}}, {"form": "in place of W, 1.5 Å from the plane", "such_places_per_nm2": 2.23, "r²SCAN": {"site_without_the_guest": {"neighbours": "13 W at a mean 3.02 Å", "Voronoi_volume_A3": 18.1}, "guest_to_neighbours_A": {"W": [2.77, 2.77, 2.78, 2.82, 2.83, 2.9, 2.96, 3.16, 3.2, 3.29, 3.32, 3.34, 3.36, 3.38]}, "guest_Voronoi_volume_A3": 18.5, "largest_move_of_the_host_A": 0.1, "guest_Bader_charge_e": 1.3, "segregation_energy_eV": -0.07}}, {"form": "in place of W, 1.5 Å from the plane", "such_places_per_nm2": 2.23, "r²SCAN": {"site_without_the_guest": {"neighbours": "15 W at a mean 3.08 Å", "Voronoi_volume_A3": 18.3}, "guest_to_neighbours_A": {"W": [2.78, 2.81, 2.83, 2.85, 2.89, 2.89, 2.98, 3.11, 3.18, 3.32, 3.33, 3.35, 3.35, 3.37, 3.39]}, "guest_Voronoi_volume_A3": 18.7, "largest_move_of_the_host_A": 0.09, "guest_Bader_charge_e": 1.32, "segregation_energy_eV": -0.07}}, {"form": "in place of W, 1.4 Å from the plane (the roomiest site)", "such_places_per_nm2": 2.23, "r²SCAN": {"site_without_the_guest": {"neighbours": "15 W at a mean 3.09 Å", "Voronoi_volume_A3": 18.7}, "guest_to_neighbours_A": {"W": [2.77, 2.84, 2.85, 2.86, 2.92, 2.98, 3.02, 3.1, 3.16, 3.28, 3.31, 3.32, 3.35, 3.37, 3.38]}, "guest_Voronoi_volume_A3": 19.0, "largest_move_of_the_host_A": 0.04, "guest_Bader_charge_e": 1.33, "segregation_energy_eV": -0.07}}, {"form": "in place of W, on the plane", "such_places_per_nm2": 1.11, "r²SCAN": {"site_without_the_guest": {"neighbours": "8 W at a mean 2.71 Å", "Voronoi_volume_A3": 16.7}, "guest_to_neighbours_A": {"W": [2.52, 2.52, 2.64, 2.64, 2.75, 2.76, 3.01, 3.02]}, "guest_Voronoi_volume_A3": 16.9, "largest_move_of_the_host_A": 0.06, "guest_Bader_charge_e": 1.14, "segregation_energy_eV": 0.07}}, {"form": "in place of W, on the plane", "such_places_per_nm2": 2.23, "r²SCAN": {"site_without_the_guest": {"neighbours": "9 W at a mean 2.77 Å", "Voronoi_volume_A3": 16.8}, "guest_to_neighbours_A": {"W": [2.54, 2.57, 2.64, 2.66, 2.71, 2.79, 2.95, 3.07, 3.12]}, "guest_Voronoi_volume_A3": 16.9, "largest_move_of_the_host_A": 0.08, "guest_Bader_charge_e": 1.15, "segregation_energy_eV": 0.08}}, {"form": "in place of W, 2.5 Å from the plane (the tightest site)", "such_places_per_nm2": 2.23, "r²SCAN": {"site_without_the_guest": {"neighbours": "13 W at a mean 2.87 Å", "Voronoi_volume_A3": 15.5}, "guest_to_neighbours_A": {"W": [2.63, 2.64, 2.66, 2.67, 2.73, 2.74, 2.84, 2.85, 3.06, 3.08, 3.1, 3.16, 3.17]}, "guest_Voronoi_volume_A3": 15.5, "largest_move_of_the_host_A": 0.04, "guest_Bader_charge_e": 1.22, "segregation_energy_eV": 0.22}}], "lowest_form": {"segregation_energy_eV": {"r²SCAN": -0.09, "PBEsol": 0.01, "RPBE": -0.06}, "agreement": "In r²SCAN and RPBE the boundary binds the guest. In PBEsol the value is within 0.05 eV of zero. They span 0.10 eV, or 111% of the largest."}, "cohesion": {"method": "The cell is parted at the weakest cut that was found for the clean boundary (others may be as weak) by 13 Å of vacuum, with a dipole correction, and relaxed. The change in the work of separation is the guest's energy on the faces less that in its lowest form at the boundary (Rice and Wang's measure), so a positive one strengthens it and a negative one embrittles it. This is ideal brittle parting, with no plasticity, and it matters only as far as the guest gathers there. r²SCAN relaxed 4 of the potential's forms on the faces.", "lab_check": "This sort passed its lab check, of the sign of a guest's effect on cohesion in metals. Most of those measurements are loose, and the size of the change is unchecked.", "with_the_guest_in_its_lowest_form_on_or_just_under_either_face": {"form": "in place of W, 0.6 Å beneath the outermost plane of a face, though open to the vacuum", "r²SCAN": {"site_without_the_guest": {"neighbours": "5 W at a mean 2.68 Å"}, "guest_to_neighbours_A": {"W": [2.69, 2.69, 2.72, 2.72, 3.07, 3.2, 3.23, 3.24]}, "largest_move_of_the_host_A": 0.05, "guest_Bader_charge_e": 1.06, "change_in_work_function_eV": -0.08, "segregation_energy_eV": -0.78}, "change_in_work_of_separation_eV_per_guest": {"r²SCAN": -0.69, "PBEsol": -0.72, "RPBE": -0.63}, "at_this_coverage": {"r²SCAN": {"J_m2": -0.12, "percent_of_the_clean_work": -2.4}}, "agreement": "The methods agree on the sign. In r²SCAN, PBEsol and RPBE it lowers the work of separation of the boundary. They span 0.09 eV, or 12% of the largest."}, "with_the_guest_left_where_that_cut_finds_it": {"form": "in place of W, 1.1 Å beneath the outermost plane of a face, though open to the vacuum", "r²SCAN": {"site_without_the_guest": {"neighbours": "11 W at a mean 2.94 Å"}, "guest_to_neighbours_A": {"W": [2.77, 2.77, 2.77, 2.78, 2.82, 2.82, 3.19, 3.19, 3.21, 3.23, 3.28]}, "largest_move_of_the_host_A": 0.06, "guest_Bader_charge_e": 1.18, "change_in_work_function_eV": 0.04, "segregation_energy_eV": -0.25}, "change_in_work_of_separation_eV_per_guest": {"r²SCAN": -0.16, "PBEsol": -0.19, "RPBE": -0.14}, "at_this_coverage": {"r²SCAN": {"J_m2": -0.03, "percent_of_the_clean_work": -0.5}}, "agreement": "The methods agree on the sign. In r²SCAN, PBEsol and RPBE it lowers the work of this parting, which isn't the easiest. They span 0.05 eV, or 26% of the largest."}}, "structure": {"about": "The lowest form at the boundary, relaxed in r²SCAN, in Å, from the guest outwards. The boundary is normal to z.", "cell": [[12.676, 0.0, 0.0], [0.0, 7.086, 0.0], [0.0, 0.0, 26.468]], "atoms": "Ti 0.00 0.00 0.00; W 1.56 2.24 0.41; W -0.14 -2.52 1.12; W -1.62 2.21 0.41; W 1.57 -2.10 -1.04; W -1.61 -2.08 -1.07; W 1.58 0.72 -2.32; W -1.60 0.72 -2.33; W 3.18 -0.01 -0.02; W -3.19 0.03 -0.07; W -0.02 2.84 -1.67; W 1.53 -0.01 2.95; W -1.62 -0.04 2.92; W -0.03 2.24 2.49; W -0.01 -1.38 -3.07; W 2.35 -2.31 1.45; W -2.71 -2.37 1.32; W -0.05 -2.11 3.74; W 3.15 2.86 -1.65; W -3.16 2.86 -1.67; W 3.17 -1.39 -3.03; W 3.16 2.24 2.51; W -3.18 -1.38 -3.06; W -3.24 2.25 2.51; W -0.01 1.43 -4.46; W -0.05 0.71 5.17; W -4.72 -2.10 -0.94; W 4.74 -2.12 -0.84; W 4.73 2.28 0.42; W -4.75 2.25 0.40; W 4.75 0.70 -2.25; W -4.77 0.71 -2.29; W 1.57 -3.52 -3.78; W -1.59 -3.52 -3.81; W 3.13 -2.07 3.94; W 1.58 -0.69 -5.18; W -3.27 -2.09 3.86; W -1.59 -0.68 -5.20; W 4.70 0.05 3.02; W 1.55 2.87 4.56; W 3.16 1.43 -4.42; W -1.64 2.86 4.55; W -4.78 0.02 2.97; W -3.17 1.43 -4.44; W 4.85 -2.43 1.77; W -5.24 -2.41 1.60; W 3.12 0.73 5.23; W -3.22 0.72 5.20; W 1.53 -1.38 5.94; W -1.63 -1.38 5.92; W 6.31 -0.06 0.02; W -0.01 -2.80 -5.91; W 4.75 -3.52 -3.73; W -4.76 -3.52 -3.76; W 4.75 -0.69 -5.12; W -4.76 -0.69 -5.15; W 1.58 2.15 -6.57; W -1.59 2.15 -6.59; W 6.29 2.20 2.52; W 6.34 2.86 -1.64; W 6.33 -1.39 -3.01; W 4.72 2.88 4.60; W 3.16 -2.80 -5.88; W -4.82 2.87 4.58; W -3.17 -2.81 -5.90; W -0.01 0.02 -7.32; W -0.05 -3.51 6.64; W 1.53 1.44 7.34; W -1.64 1.44 7.33; W 6.29 -2.06 3.98; W 4.70 -1.37 5.99; W -4.80 -1.37 5.97; W 6.33 1.43 -4.42; W 3.16 0.01 -7.26; W -3.16 0.02 -7.29; W -0.05 -0.68 8.04; W 3.12 -3.51 6.70; W -3.22 -3.51 6.67; W 6.29 0.73 5.24; W 4.75 2.15 -6.52; W -4.76 2.15 -6.54; W 1.58 -2.08 -8.04; W -1.59 -2.07 -8.07; W 3.12 -0.68 8.09; W -3.22 -0.68 8.06; W 4.70 1.44 7.37; W -4.81 1.44 7.36; W 6.33 -2.80 -5.86; W 0.00 2.87 -8.68; W 1.53 -2.80 8.79; W -1.64 -2.80 8.78; W 4.75 -2.09 -7.99; W -4.76 -2.09 -8.01; W 1.63 0.73 -9.38; W 6.33 0.01 -7.24; W -1.59 0.76 -9.48; W 3.18 2.86 -8.66; W -3.19 2.86 -8.67; W -0.05 2.16 9.43; W 6.29 -3.52 6.72; W 3.11 2.16 9.48; W -3.22 2.16 9.45; W 6.29 -0.67 8.11; W -1.64 0.01 10.16; W 1.54 0.02 10.18; W 4.70 -2.79 8.82; W -4.80 -2.80 8.81; W 4.75 0.70 -9.26; W -0.03 -1.30 -10.35; W -4.77 0.71 -9.29; W 3.14 -1.38 -10.26; W -3.14 -1.34 -10.31; W 6.32 2.85 -8.64; W -0.05 -2.09 10.91; W 4.70 0.03 10.23; W -4.81 0.02 10.21; W 1.60 3.50 -10.73; W -1.61 3.45 -10.74; W 3.12 -2.07 10.95; W -3.22 -2.08 10.92; W 6.29 2.16 9.51; W -1.62 2.85 11.55; W 1.52 2.86 11.57; W 1.09 1.07 -11.92; W -6.32 -1.41 -10.21; W -0.05 0.70 12.17; W 3.61 1.07 -11.63; W -1.49 1.07 -12.10; W 4.75 3.53 -10.71; W -4.79 3.49 -10.72; W -3.99 0.96 -11.78; W -3.21 0.72 12.21; W 3.07 0.73 12.30; W 6.29 -2.06 10.99; W 4.70 2.87 11.60; W -4.79 2.87 11.59; W 6.19 1.07 -11.46; W -1.65 -1.41 13.13; W -0.05 3.53 -12.84; W 1.56 -1.38 13.17; W 3.10 3.50 -12.83; W -3.19 3.49 -12.83; W 6.29 0.76 12.40; W 4.72 -1.30 -13.21; W -4.84 -1.34 13.23; W 6.31 3.45 -12.81"}, "run_times": ["relaxations with the learned potential PET-MAD, which propose the guest's sites, 3 runs (128 to 146 atoms): 67 to 181 s each on 16 vCPUs (AMD EPYC, Intel Xeon).", "r²SCAN relaxation, 19 runs (128 to 147 atoms): 110 to 943 s each on 8 vCPUs (AMD EPYC, AMD EPYC 9755, Intel Xeon).", "r²SCAN single point, with a search for lower electronic states, in the DFT code, 13 runs (128 to 146 atoms): 365 to 4,066 s each on 16 vCPUs (AMD EPYC, AMD EPYC 9755, Intel Xeon).", "PBEsol stresses of the perfect crystal, for its lattice, in the DFT code (1 atoms): 4 s on 16 vCPUs (AMD EPYC).", "PBEsol single point, with a search for lower electronic states, in the DFT code, 4 runs (128 to 146 atoms): 228 to 661 s each on 16 vCPUs (AMD EPYC, Intel Xeon).", "RPBE stresses of the perfect crystal, for its lattice, in the DFT code (1 atoms): 5 s on 16 vCPUs (AMD EPYC).", "RPBE single point, with a search for lower electronic states, in the DFT code, 4 runs (128 to 146 atoms): 114 to 351 s each on 16 vCPUs (AMD EPYC).", "r²SCAN single point, with a search for lower electronic states, in the DFT code (146 atoms): 62 s on one H100.", "PBEsol single point, with a search for lower electronic states, in the DFT code, 3 runs (146 atoms): 28 to 35 s each on one H100.", "RPBE single point, with a search for lower electronic states, in the DFT code, 3 runs (146 atoms): 27 to 32 s each on one H100."]}